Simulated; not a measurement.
{"material": "Pnma Sb₂S₃(100) on Pbca PdSe₂(001)", "family": "junctions of semiconductors and insulators", "design": {"substrate": "PdSe2", "film": "Sb2S3", "fit": 1}, "method": "One abrupt interface between two stoichiometric slabs in vacuum, at 0 K, with the film strained to the substrate. Indices are on the axes of each space group's standard setting. Each crystal was relaxed beforehand in r²SCAN+rVV10 in VASP. The learned potential PET-MAD ranked its faces and endings, and with D3 chose the arrangement, and but for magnetic metals and some other magnets set the film's thinning and inner displacements and each slab's far face, which DFT holds as they are. r²SCAN+rVV10 in our DFT code (PAW, 480 eV, dipole correction) relaxed up to 6 Å on each side of the interface, and the same atoms of each slab alone, for up to three pairs of endings. The values are those of the pair with the highest work of separation less the cost of its two cuts, which is the potential's less what the bare slabs gain in DFT. Band edges are those of the unstrained bulk crystals in HSE06, plus any spin–orbit shift, lined up by the atoms' potentials in each slab's middle, and followed to the interface along any field there. The spin–orbit shifts of PdSe₂ are HSE06's own, on that build. They're how far the whole zone's edges move, against the mean potential, when the coupling is turned on. The spin–orbit shifts of Sb₂S₃ are from r²SCAN in VASP.", "check_against_measurements": {"summary": "The valence offsets were compared with published measurements on 103 pairs, whatever face was measured, and the conduction offsets on 40, many of them derived from measured gaps. They were 0.91 and 0.93 eV off (root mean square). Half of the valence offsets were within 0.38 eV, but 19 missed by over 1 eV, and the worst by 3.9 eV. Sorted afterwards, those with a face that is said to be made neutral by a partly filled plane, or with a warning of a field, did no better than predicting no change, and those with a gap of over 6 eV were about 1.2 eV off. The work and the dipole are unchecked. About a fifth of the library was added after this comparison: most of its magnets, ordered alloys and semimetals, every crystal of over 24 atoms, and those with Pr, Nd or a noble gas.", "properties": {"valence offset": {"bar": "missed, with a mean error in a change of 0.92 eV, against a bar of 0.35 and 1.76 for predicting no change", "least_change_taken_as_resolved": "0.95 eV"}, "conduction offset": {"bar": "missed, with a mean error in a change of 0.70 eV, against a bar of 0.35 and 1.42 for predicting no change", "least_change_taken_as_resolved": "0.95 eV"}}}, "warnings": ["Nothing tests how far the two crystals would react in time, or whether this interface could be grown. Other faces, endings or oxygen contents can give very different values."], "caution": "Some of these results are doubtful; see the notes after them.", "substrate": {"formula": "PdSe2", "space_group": "Pbca", "lattice_lengths_A": [5.777, 5.901, 7.745], "face": "(001)", "cells_in_the_ending": 1, "outer_planes_before_relaxing": "Se₂, Pd₂ at 0.7 Å, Se₂ at 1.4 Å", "on_the_relaxed_bare_face": "each element's outermost atom lies at a depth of 0.0 Å for Se and 0.8 Å for Pd", "hse06_gap_eV": 0.6, "r2scan_rvv10_gap_without_spin_orbit_coupling_eV": 0.07, "spin_orbit_coupling_included": true, "bare_ionisation_energy_eV": 5.09, "bare_electron_affinity_eV": 4.49}, "film": {"formula": "Sb2S3", "space_group": "Pnma", "lattice_lengths_A": [11.443, 3.839, 11.22], "face": "(100)", "cells_in_the_ending": 1, "outer_planes_before_relaxing": "S, SbS at 0.8 Å, SbS at 1.9 Å, SbS at 2.8 Å", "on_the_relaxed_bare_face": "each element's outermost atom lies at a depth of 0.0 Å for S and 0.6 Å for Sb", "note": "The lattice lengths are the unstrained crystal's, and the bare levels the strained film's.", "hse06_gap_eV": 1.78, "r2scan_rvv10_gap_without_spin_orbit_coupling_eV": 1.47, "spin_orbit_coupling_included": true, "bare_ionisation_energy_eV": 5.82, "bare_electron_affinity_eV": 4.04}, "fit": "3 cells of Sb₂S₃(100) on 4 of PdSe₂(001), with [001] along [100], in 136.4 Å² and 264 atoms; the film is strained by +3.0% and +2.5% in the plane and −1.7% along its normal", "values": {"valence_offset_eV": -0.76, "conduction_offset_eV": 0.43, "work_of_separation_J_per_m2": 0.28, "shortest_distance_across_A": 3.26, "interface_dipole_eV": -0.01, "alignment": "straddling (type I), with the lower conduction edge in PdSe₂ and the higher valence edge in PdSe₂"}, "standard_errors": {}, "definitions": {"valence_offset_eV": "The film's valence edge less the substrate's.", "conduction_offset_eV": "The film's conduction edge less the substrate's.", "work_of_separation_J_per_m2": "The energy to part the interface into two relaxed slabs, with the film still strained.", "shortest_distance_across_A": "The shortest distance between an atom of the substrate and one of the film.", "interface_dipole_eV": "How far joining raises the film's levels against the substrate's, from where a common vacuum level puts them."}, "search": ["the learned potential PET-MAD, with D3's dispersion, relaxed 32 placings, and has a work of separation of 0.28 J/m² for this one", "PdSe₂ ends, before relaxing and in one cell of its face, in Se₂, Pd₂ at 0.7 Å, Se₂ at 1.4 Å", "Sb₂S₃ ends, before relaxing and in one cell of its face, in S, SbS at 0.8 Å, SbS at 1.9 Å, SbS at 2.8 Å"], "other_endings": [], "bonding": "shortest distance across 3.26 Å (Sb–Se, the film's atom first); contacts within 1.17 times their covalent radii and 0.7 Å of both atoms' shortest: none", "structure": {"cell_A": [[11.554, 0.0, 0.0], [0.0, 11.802, 0.0], [0.0, 0.0, 57.6]], "symbols": "Se Se Pd Pd Se Se Se Se Pd Pd Se Se Se Se Pd Pd Se Se Se Se Pd Pd Se Se Se Se Pd Pd Se Se Se Se Pd Pd Se Se Se Se Pd Pd Se Se Se Se Pd Pd Se Se Se Se Pd Pd Se Se Se Se Pd Pd Se Se Se Se Pd Pd Se Se Se Se Pd Pd Se Se Se Se Pd Pd Se Se Se Se Pd Pd Se Se Se Se Pd Pd Se Se Se Se Pd Pd Se Se Se Se Pd Pd Se Se Se Se Pd Pd Se Se Se Se Pd Pd Se Se Se Se Pd Pd Se Se Se Se Pd Pd Se Se Se Se Pd Pd Se Se Se Se Pd Pd Se Se Se Se Pd Pd Se Se S Sb S S Sb Sb S S Sb S S Sb S S Sb Sb S S Sb S S Sb S S Sb Sb S S Sb S S Sb S S Sb Sb S S Sb S S Sb S S Sb Sb S S Sb S S Sb S S Sb Sb S S Sb S S Sb S S Sb Sb S S Sb S S Sb S S Sb Sb S S Sb S S Sb S S Sb Sb S S Sb S S Sb S S Sb Sb S S Sb S S Sb S S Sb Sb S S Sb S S Sb S S Sb Sb S S Sb S", "substrate_atoms": 144, "positions_from_the_learned_potential_A": [[5.14, 5.23, 6.57], [3.53, 2.28, 6.57], [2.92, 0.04, 7.35], [11.53, 2.99, 7.36], [0.64, 0.72, 8.01], [2.25, 3.67, 8.01], [3.53, 0.69, 10.38], [5.13, 3.64, 10.38], [0.0, 0.0, 11.08], [2.89, 2.95, 11.08], [2.24, 5.2, 11.8], [0.65, 2.25, 11.8], [5.13, 5.2, 14.23], [3.53, 2.25, 14.23], [2.89, 0.0, 14.95], [0.0, 2.95, 14.95], [0.65, 0.7, 15.68], [2.24, 3.65, 15.68], [3.53, 0.7, 18.11], [5.13, 3.65, 18.11], [0.0, 0.0, 18.83], [2.89, 2.95, 18.83], [2.24, 5.2, 19.55], [0.65, 2.25, 19.55], [5.13, 5.2, 21.98], [3.53, 2.25, 21.98], [2.89, 0.0, 22.7], [0.0, 2.95, 22.7], [0.64, 0.69, 23.41], [2.25, 3.64, 23.41], [3.5, 0.7, 25.81], [5.14, 3.65, 25.78], [0.03, 0.01, 26.56], [2.87, 2.98, 26.44], [2.26, 5.24, 27.18], [0.67, 2.28, 27.25], [5.14, 11.13, 6.57], [3.53, 8.18, 6.57], [2.92, 5.94, 7.35], [11.53, 8.89, 7.36], [0.64, 6.62, 8.01], [2.25, 9.57, 8.01], [3.53, 6.59, 10.38], [5.13, 9.54, 10.38], [0.0, 5.9, 11.08], [2.89, 8.85, 11.08], [2.24, 11.1, 11.8], [0.65, 8.15, 11.8], [5.13, 11.1, 14.23], [3.53, 8.15, 14.23], [2.89, 5.9, 14.95], [0.0, 8.85, 14.95], [0.65, 6.6, 15.68], [2.24, 9.55, 15.68], [3.53, 6.6, 18.11], [5.13, 9.55, 18.11], [0.0, 5.9, 18.83], [2.89, 8.85, 18.83], [2.24, 11.1, 19.55], [0.65, 8.15, 19.55], [5.13, 11.1, 21.98], [3.53, 8.15, 21.98], [2.89, 5.9, 22.7], [0.0, 8.85, 22.7], [0.64, 6.59, 23.41], [2.24, 9.54, 23.41], [3.53, 6.61, 25.7], [5.13, 9.57, 25.77], [0.03, 5.91, 26.39], [2.87, 8.88, 26.39], [2.26, 11.09, 27.28], [0.67, 8.14, 27.16], [10.92, 5.23, 6.57], [9.3, 2.28, 6.57], [8.69, 0.04, 7.35], [5.75, 2.99, 7.36], [6.42, 0.72, 8.01], [8.03, 3.67, 8.01], [9.31, 0.69, 10.38], [10.91, 3.64, 10.38], [5.78, 0.0, 11.08], [8.67, 2.95, 11.08], [8.02, 5.2, 11.8], [6.42, 2.25, 11.8], [10.91, 5.2, 14.23], [9.31, 2.25, 14.23], [8.67, 0.0, 14.95], [5.78, 2.95, 14.95], [6.42, 0.7, 15.68], [8.02, 3.65, 15.68], [9.31, 0.7, 18.11], [10.91, 3.65, 18.11], [5.78, 0.0, 18.83], [8.67, 2.95, 18.83], [8.02, 5.2, 19.55], [6.42, 2.25, 19.55], [10.91, 5.2, 21.98], [9.31, 2.25, 21.98], [8.67, 0.0, 22.7], [5.78, 2.95, 22.7], [6.42, 0.69, 23.41], [8.02, 3.64, 23.4], [9.34, 0.71, 25.85], [10.93, 3.62, 25.78], [5.77, 0.04, 26.44], [8.66, 2.96, 26.49], [8.01, 5.22, 27.13], [6.41, 2.27, 27.25], [10.92, 11.13, 6.57], [9.3, 8.18, 6.57], [8.69, 5.94, 7.35], [5.75, 8.89, 7.36], [6.42, 6.62, 8.01], [8.03, 9.57, 8.01], [9.31, 6.59, 10.38], [10.91, 9.54, 10.38], [5.78, 5.9, 11.08], [8.67, 8.85, 11.08], [8.02, 11.1, 11.8], [6.42, 8.15, 11.8], [10.91, 11.1, 14.23], [9.31, 8.15, 14.23], [8.67, 5.9, 14.95], [5.78, 8.85, 14.95], [6.42, 6.6, 15.68], [8.02, 9.55, 15.68], [9.31, 6.6, 18.11], [10.91, 9.55, 18.11], [5.78, 5.9, 18.83], [8.67, 8.85, 18.83], [8.02, 11.1, 19.55], [6.42, 8.15, 19.55], [10.91, 11.1, 21.98], [9.31, 8.15, 21.98], [8.67, 5.9, 22.7], [5.78, 8.85, 22.7], [6.42, 6.59, 23.4], [8.02, 9.55, 23.41], [9.33, 6.62, 25.74], [10.91, 9.57, 25.81], [5.79, 5.93, 26.4], [8.64, 8.87, 26.46], [7.97, 11.1, 27.19], [6.39, 8.16, 27.21], [4.35, 1.28, 51.03], [2.68, 3.26, 50.4], [7.22, 3.25, 50.31], [0.8, 1.28, 49.36], [6.11, 1.28, 49.17], [10.08, 3.26, 48.47], [3.52, 3.25, 48.12], [8.77, 1.29, 47.48], [1.78, 1.3, 47.11], [0.01, 3.25, 46.48], [5.86, 1.3, 45.45], [7.61, 3.3, 44.81], [3.03, 3.25, 44.54], [9.38, 1.29, 43.76], [4.28, 1.29, 43.5], [0.2, 3.29, 42.82], [6.66, 3.28, 42.56], [1.45, 1.32, 41.78], [8.42, 1.27, 41.5], [10.17, 3.28, 40.86], [4.39, 1.3, 39.82], [2.64, 3.23, 39.18], [7.22, 3.29, 38.92], [0.87, 1.32, 38.13], [5.98, 1.32, 37.87], [10.06, 3.26, 37.19], [3.6, 3.26, 36.92], [8.81, 1.29, 36.15], [1.83, 1.34, 35.87], [0.08, 3.27, 35.23], [5.82, 1.26, 34.19], [7.59, 3.25, 33.57], [3.02, 3.25, 33.22], [9.32, 1.28, 32.55], [4.3, 1.29, 32.21], [0.28, 3.25, 31.55], [6.59, 3.22, 31.32], [1.45, 1.3, 30.43], [8.46, 1.25, 30.27], [10.1, 3.28, 29.67], [4.35, 5.22, 51.03], [2.68, 7.19, 50.4], [7.22, 7.18, 50.31], [0.8, 5.22, 49.36], [6.11, 5.22, 49.17], [10.08, 7.19, 48.47], [3.52, 7.18, 48.12], [8.77, 5.22, 47.48], [1.78, 5.23, 47.11], [0.01, 7.19, 46.48], [5.86, 5.24, 45.45], [7.61, 7.23, 44.81], [3.03, 7.19, 44.54], [9.38, 5.22, 43.76], [4.28, 5.23, 43.5], [0.2, 7.22, 42.82], [6.66, 7.22, 42.56], [1.45, 5.25, 41.78], [8.42, 5.21, 41.5], [10.17, 7.21, 40.86], [4.39, 5.24, 39.82], [2.64, 7.16, 39.18], [7.22, 7.22, 38.92], [0.87, 5.25, 38.13], [5.98, 5.25, 37.87], [10.06, 7.2, 37.19], [3.6, 7.19, 36.92], [8.81, 5.23, 36.15], [1.83, 5.28, 35.87], [0.08, 7.21, 35.23], [5.82, 5.23, 34.19], [7.59, 7.2, 33.56], [3.01, 7.19, 33.22], [9.33, 5.22, 32.62], [4.31, 5.22, 32.21], [0.28, 7.18, 31.55], [6.61, 7.22, 31.3], [1.42, 5.2, 30.45], [8.43, 5.2, 30.35], [10.12, 7.14, 29.67], [4.35, 9.15, 51.03], [2.68, 11.13, 50.4], [7.22, 11.11, 50.31], [0.8, 9.15, 49.36], [6.11, 9.15, 49.17], [10.08, 11.12, 48.47], [3.52, 11.12, 48.12], [8.77, 9.15, 47.48], [1.78, 9.16, 47.11], [0.01, 11.12, 46.48], [5.86, 9.17, 45.45], [7.61, 11.17, 44.81], [3.03, 11.12, 44.54], [9.38, 9.15, 43.76], [4.28, 9.16, 43.5], [0.2, 11.16, 42.82], [6.66, 11.15, 42.56], [1.45, 9.19, 41.78], [8.42, 9.14, 41.5], [10.17, 11.14, 40.86], [4.39, 9.17, 39.82], [2.64, 11.1, 39.18], [7.22, 11.15, 38.92], [0.87, 9.19, 38.13], [5.98, 9.19, 37.87], [10.06, 11.13, 37.19], [3.6, 11.12, 36.92], [8.81, 9.16, 36.15], [1.83, 9.21, 35.87], [0.08, 11.14, 35.23], [5.8, 9.17, 34.18], [7.58, 11.12, 33.54], [3.0, 11.12, 33.22], [9.35, 9.14, 32.55], [4.28, 9.16, 32.2], [0.31, 11.13, 31.57], [6.63, 11.11, 31.27], [1.44, 9.16, 30.45], [8.47, 9.15, 30.27], [10.2, 11.13, 29.66]], "relaxed_positions_A": [[5.14, 5.23, 6.57], [3.53, 2.28, 6.57], [2.92, 0.04, 7.35], [11.53, 2.99, 7.36], [0.64, 0.72, 8.01], [2.25, 3.67, 8.01], [3.53, 0.69, 10.38], [5.13, 3.64, 10.38], [0.0, 0.0, 11.08], [2.89, 2.95, 11.08], [2.24, 5.2, 11.8], [0.65, 2.25, 11.8], [5.13, 5.2, 14.23], [3.53, 2.25, 14.23], [2.89, 0.0, 14.95], [0.0, 2.95, 14.95], [0.65, 0.7, 15.68], [2.24, 3.65, 15.68], [3.53, 0.7, 18.11], [5.13, 3.65, 18.11], [0.0, 0.0, 18.83], [2.89, 2.95, 18.83], [2.24, 5.2, 19.55], [0.65, 2.25, 19.55], [5.13, 5.2, 21.98], [3.53, 2.25, 21.98], [2.89, 0.0, 22.7], [0.0, 2.95, 22.7], [0.64, 0.7, 23.42], [2.24, 3.65, 23.41], [3.5, 0.7, 25.83], [5.14, 3.66, 25.8], [0.02, 0.01, 26.59], [2.87, 2.97, 26.46], [2.26, 5.23, 27.2], [0.68, 2.27, 27.28], [5.14, 11.13, 6.57], [3.53, 8.18, 6.57], [2.92, 5.94, 7.35], [11.53, 8.89, 7.36], [0.64, 6.62, 8.01], [2.25, 9.57, 8.01], [3.53, 6.59, 10.38], [5.13, 9.54, 10.38], [0.0, 5.9, 11.08], [2.89, 8.85, 11.08], [2.24, 11.1, 11.8], [0.65, 8.15, 11.8], [5.13, 11.1, 14.23], [3.53, 8.15, 14.23], [2.89, 5.9, 14.95], [0.0, 8.85, 14.95], [0.65, 6.6, 15.68], [2.24, 9.55, 15.68], [3.53, 6.6, 18.11], [5.13, 9.55, 18.11], [0.0, 5.9, 18.83], [2.89, 8.85, 18.83], [2.24, 11.1, 19.55], [0.65, 8.15, 19.55], [5.13, 11.1, 21.98], [3.53, 8.15, 21.98], [2.89, 5.9, 22.7], [0.0, 8.85, 22.7], [0.65, 6.6, 23.41], [2.24, 9.55, 23.42], [3.53, 6.62, 25.73], [5.14, 9.58, 25.79], [0.03, 5.91, 26.42], [2.87, 8.88, 26.42], [2.26, 11.08, 27.31], [0.68, 8.14, 27.18], [10.92, 5.23, 6.57], [9.3, 2.28, 6.57], [8.69, 0.04, 7.35], [5.75, 2.99, 7.36], [6.42, 0.72, 8.01], [8.03, 3.67, 8.01], [9.31, 0.69, 10.38], [10.91, 3.64, 10.38], [5.78, 0.0, 11.08], [8.67, 2.95, 11.08], [8.02, 5.2, 11.8], [6.42, 2.25, 11.8], [10.91, 5.2, 14.23], [9.31, 2.25, 14.23], [8.67, 0.0, 14.95], [5.78, 2.95, 14.95], [6.42, 0.7, 15.68], [8.02, 3.65, 15.68], [9.31, 0.7, 18.11], [10.91, 3.65, 18.11], [5.78, 0.0, 18.83], [8.67, 2.95, 18.83], [8.02, 5.2, 19.55], [6.42, 2.25, 19.55], [10.91, 5.2, 21.98], [9.31, 2.25, 21.98], [8.67, 0.0, 22.7], [5.78, 2.95, 22.7], [6.42, 0.7, 23.42], [8.02, 3.65, 23.41], [9.34, 0.71, 25.87], [10.93, 3.63, 25.79], [5.78, 0.03, 26.46], [8.66, 2.96, 26.5], [8.01, 5.22, 27.12], [6.42, 2.27, 27.27], [10.92, 11.13, 6.57], [9.3, 8.18, 6.57], [8.69, 5.94, 7.35], [5.75, 8.89, 7.36], [6.42, 6.62, 8.01], [8.03, 9.57, 8.01], [9.31, 6.59, 10.38], [10.91, 9.54, 10.38], [5.78, 5.9, 11.08], [8.67, 8.85, 11.08], [8.02, 11.1, 11.8], [6.42, 8.15, 11.8], [10.91, 11.1, 14.23], [9.31, 8.15, 14.23], [8.67, 5.9, 14.95], [5.78, 8.85, 14.95], [6.42, 6.6, 15.68], [8.02, 9.55, 15.68], [9.31, 6.6, 18.11], [10.91, 9.55, 18.11], [5.78, 5.9, 18.83], [8.67, 8.85, 18.83], [8.02, 11.1, 19.55], [6.42, 8.15, 19.55], [10.91, 11.1, 21.98], [9.31, 8.15, 21.98], [8.67, 5.9, 22.7], [5.78, 8.85, 22.7], [6.42, 6.6, 23.41], [8.02, 9.55, 23.41], [9.34, 6.64, 25.73], [10.91, 9.58, 25.83], [5.79, 5.93, 26.41], [8.65, 8.86, 26.48], [7.97, 11.09, 27.22], [6.41, 8.15, 27.23], [4.32, 1.29, 51.03], [2.65, 3.26, 50.39], [7.19, 3.25, 50.3], [0.78, 1.29, 49.35], [6.08, 1.29, 49.17], [10.05, 3.26, 48.47], [3.49, 3.25, 48.11], [8.74, 1.29, 47.47], [1.76, 1.3, 47.1], [-0.01, 3.26, 46.47], [5.84, 1.31, 45.44], [7.59, 3.3, 44.8], [3.01, 3.26, 44.53], [9.35, 1.29, 43.75], [4.26, 1.29, 43.49], [0.18, 3.29, 42.81], [6.64, 3.28, 42.55], [1.43, 1.32, 41.77], [8.4, 1.27, 41.49], [10.15, 3.28, 40.86], [4.37, 1.31, 39.81], [2.62, 3.23, 39.17], [7.2, 3.29, 38.91], [0.85, 1.32, 38.12], [5.95, 1.32, 37.86], [10.03, 3.26, 37.18], [3.57, 3.26, 36.91], [8.78, 1.3, 36.14], [1.81, 1.35, 35.87], [0.06, 3.28, 35.22], [5.79, 1.26, 34.19], [7.58, 3.24, 33.58], [3.01, 3.25, 33.23], [9.33, 1.29, 32.55], [4.28, 1.29, 32.2], [0.27, 3.24, 31.57], [6.61, 3.21, 31.32], [1.47, 1.3, 30.45], [8.47, 1.27, 30.27], [10.12, 3.29, 29.68], [4.32, 5.22, 51.03], [2.65, 7.19, 50.39], [7.19, 7.18, 50.3], [0.78, 5.22, 49.35], [6.08, 5.22, 49.17], [10.05, 7.19, 48.47], [3.49, 7.19, 48.11], [8.74, 5.22, 47.47], [1.76, 5.23, 47.1], [-0.01, 7.19, 46.47], [5.84, 5.24, 45.44], [7.59, 7.24, 44.8], [3.01, 7.19, 44.53], [9.35, 5.22, 43.75], [4.26, 5.23, 43.49], [0.18, 7.22, 42.81], [6.64, 7.22, 42.55], [1.43, 5.26, 41.77], [8.4, 5.21, 41.49], [10.15, 7.21, 40.86], [4.37, 5.24, 39.81], [2.62, 7.17, 39.17], [7.2, 7.22, 38.91], [0.85, 5.25, 38.12], [5.95, 5.26, 37.86], [10.03, 7.2, 37.18], [3.57, 7.19, 36.91], [8.78, 5.23, 36.14], [1.81, 5.28, 35.87], [0.06, 7.21, 35.22], [5.8, 5.22, 34.18], [7.57, 7.19, 33.57], [3.0, 7.18, 33.22], [9.33, 5.22, 32.64], [4.28, 5.22, 32.2], [0.27, 7.19, 31.56], [6.61, 7.23, 31.31], [1.43, 5.21, 30.47], [8.44, 5.21, 30.36], [10.13, 7.14, 29.66], [4.32, 9.16, 51.03], [2.65, 11.13, 50.39], [7.19, 11.12, 50.3], [0.78, 9.16, 49.35], [6.08, 9.15, 49.17], [10.05, 11.13, 48.47], [3.49, 11.12, 48.11], [8.74, 9.16, 47.47], [1.76, 9.17, 47.1], [-0.01, 11.12, 46.47], [5.84, 9.17, 45.44], [7.59, 11.17, 44.8], [3.01, 11.12, 44.53], [9.35, 9.16, 43.75], [4.26, 9.16, 43.49], [0.18, 11.16, 42.81], [6.64, 11.15, 42.55], [1.43, 9.19, 41.77], [8.4, 9.14, 41.49], [10.15, 11.15, 40.86], [4.37, 9.17, 39.81], [2.62, 11.1, 39.17], [7.2, 11.16, 38.91], [0.85, 9.19, 38.12], [5.95, 9.19, 37.86], [10.03, 11.13, 37.18], [3.57, 11.13, 36.91], [8.78, 9.16, 36.14], [1.81, 9.22, 35.87], [0.06, 11.14, 35.22], [5.78, 9.18, 34.18], [7.56, 11.12, 33.56], [2.99, 11.13, 33.22], [9.35, 9.15, 32.56], [4.27, 9.15, 32.2], [0.31, 11.13, 31.58], [6.64, 11.12, 31.28], [1.47, 9.15, 30.48], [8.48, 9.16, 30.27], [10.21, 11.13, 29.66]], "largest_force_eV_per_A": 0.023}, "notes_on_the_results": {"warnings": ["The comparison with measurements had no search of the whole zone, and took every spin–orbit shift from r²SCAN, so it doesn't test how the edges of PdSe₂ are found here."]}, "run_times": ["structure search with the learned potential PET-MAD and D3 (264 atoms): 398 s on 16 vCPUs (Intel Xeon).", "r²SCAN+rVV10 potentials and edges of a bulk crystal in our DFT code, 2 runs (12 to 20 atoms): 6 to 7 s each on 16 vCPUs (AMD EPYC).", "HSE06 band edges of a bulk crystal in our DFT code, 2 runs (12 to 20 atoms): 18 to 19 s each on 16 vCPUs (AMD EPYC).", "r²SCAN+rVV10 relaxation of a slab in our DFT code, 3 runs (120 to 264 atoms): 170 to 1,437 s each on 16 vCPUs (AMD EPYC, Intel Xeon).", "r²SCAN+rVV10 single point of a slab in our DFT code, 3 runs (120 to 264 atoms): 51 to 922 s each on 16 vCPUs (AMD EPYC).", "HSE06 band edges of PdSe₂, at listed points and over the zone, in our DFT code (12 atoms): 21 s on 16 vCPUs (AMD EPYC).", "HSE06 band edges of PdSe₂ over the zone, without and with spin–orbit coupling, each started from r²SCAN, in our DFT code (12 atoms): 339 s on 16 vCPUs (Intel Xeon).", "HSE06 band edges of Sb₂S₃, at listed points and over the zone, in our DFT code (20 atoms): 21 s on 16 vCPUs (AMD EPYC)."]}